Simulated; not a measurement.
{"formula": "AgS2IO8", "space_group": "C2/m", "property": "band gap", "method": {"name": "HSE06, without phonons or spin–orbit coupling, but for the values that name the coupling", "program": "dft", "known_error": "In our tests on 80 compounds of Cu or Ag, HSE06 missed the measured gap by 0.35 eV on average, and was usually too narrow."}, "notes": ["The change that spin–orbit coupling makes to the gap is from HSE06 made self-consistent with it.", "Coordinates of k are in the reciprocal axes of the conventional cell."], "caution": "The crystal's structure or ground state is in some doubt; see the notes after the results.", "structure": {"cell": {"a": 9.578, "b": 5.223, "c": 7.788, "beta": 121.98}, "sites": [["Ag", "2a", 0, 0, 0], ["S", "4i", 0.3963, 0, 0.2027], ["I", "2c", 0, 0, 0.5], ["O", "4i", 0.2772, 0, 0.2635], ["O", "4i", 0.3356, 0, 0.9897], ["O", "8j", 0.0136, 0.2695, 0.2998]], "relaxed_in": "r²SCAN+rVV10", "starting_structure": "a guess, made by putting other elements into another crystal's structure, and relaxing or resizing it with learned potentials"}, "values": {"band_gap_eV": 3.1, "gap_type": "indirect", "valence_top_at": "Γ", "conduction_bottom_at": "zone-boundary point k = (1, 0, 0)", "least_direct_gap_eV": 3.27, "least_direct_gap_at": "zone-boundary point k = (0, 0, 0.5)", "band_gap_with_spin_orbit_eV": 2.98, "least_direct_gap_with_spin_orbit_eV": 3.15}, "ground_state": {"method": "r²SCAN+rVV10", "program": "dft", "energy_above_hull_meV_per_atom": 0, "band_gap_eV": 1.87, "band_gap_with_spin_orbit_eV": 1.76, "magnetic_order": "none"}, "notes_on_the_results": {"notes": ["The remaining notes are on the crystal's structure and ground state.", "The crystal's relaxation began in space group C2 with 12 atoms in the primitive cell, and ended within 0.03 Å of the higher symmetry of space group C2/m.", "The crystal's strongest bonds, judged by their lengths, formed layers before its relaxation, and now form a three-dimensional network."]}, "run_times": {"this_property": ["HSE06 single point with band energies, 2 runs (12 atoms): 7 s (30 k-points, bands at 1 k-point) and 38 s (60 k-points, bands at 7 k-points) on 16 vCPUs.", "HSE06+SOC single point with band energies (12 atoms, 30 k-points, bands at 1 k-point): 1.9 min on 16 vCPUs (Intel Xeon).", "Together these used 42 vCPU-minutes."]}}